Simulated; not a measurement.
{"formula": "Ca2MgGa3", "space_group": "Cm", "property": "plasma frequency and Fermi velocity", "method": {"name": "r²SCAN", "program": "The DFT code and BoltzTraP2 26.3.1", "known_error": "In our tests on 28 metals, its plasma frequencies missed the measured ones by 13% in the median and were mostly too high, most of all in the magnets Fe and FeSn, at 1.7 and 2.6 times the measured."}, "notes": ["BoltzTraP2 interpolated the bands from 457 irreducible k-points. The sums over the Fermi surface are at 300 K, without spin–orbit coupling. The plasma frequency is Drude's, unscreened. All electrons are taken to have one mean free path λ, which isn't calculated. Correlations that make electrons heavier are left out."], "structure": {"cell": {"a": 10.709, "b": 4.486, "c": 7.482, "beta": 131.14}, "sites": [["Ca", "2a", 0, 0, 0], ["Ca", "2a", 0.1078, 0, 0.6198], ["Mg", "2a", 0.3852, 0, 0.2174], ["Ga", "2a", 0.3949, 0, 0.6069], ["Ga", "2a", 0.7028, 0, 0], ["Ga", "2a", 0.7237, 0, 0.3994]], "relaxed_in": "r²SCAN", "starting_structure": "a guess, made by putting other elements into another crystal's structure, and relaxing or resizing it with learned potentials"}, "values": {"plasma_frequency_eV": 3.58, "rms_fermi_velocity_1e5_m_per_s": 6.13, "resistivity_times_mean_free_path_1e-16_ohm_m2": 24.0, "lowest_plasma_frequency_eV": 2.55, "highest_plasma_frequency_eV": 4.03, "resistivity_times_mean_free_path_along_best_axis_1e-16_ohm_m2": 19.1, "resistivity_times_mean_free_path_along_worst_axis_1e-16_ohm_m2": 45.0}, "ground_state": {"method": "r²SCAN", "program": "dft", "energy_above_hull_meV_per_atom": 28, "magnetic_order": "none"}, "notes_on_the_results": {"notes": ["The plasma frequency is 4.03 eV at 8° from the normal to the ab plane, 3.96 along b and 2.55 at 8° from a, with a root mean square of 3.58. On their own k-mesh, these sums have 0.29 states per eV and atom at the Fermi level.", "The resistivity times λ is 19.1 × 10⁻¹⁶ Ω m² at 6° from the normal to the ab plane, 19.8 along b and 45.0 at 6° from a, with a harmonic mean of 24.0."]}, "run_times": {"this_property": ["r²SCAN single point with band energies, 3 runs (6 atoms, 360 k-points): from 11 s (bands at 163 k-points) to 18 s (bands at 320 k-points) on 16 vCPUs (AMD EPYC), summing to 42 s.", "BoltzTraP2, band interpolation and Boltzmann transport, 2 runs (6 atoms, 4 bands): 5 s (163 irreducible k-points) and 5 s (457 irreducible k-points) on 4 vCPUs (Intel Xeon).", "Together these used 12 vCPU-minutes."]}}